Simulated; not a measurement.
{"formula": "Ba7In(BO3)6", "space_group": "R-3", "property": "band gap", "method": {"name": "HSE06, without phonons or spin–orbit coupling", "program": "dft", "known_error": "In our tests HSE06 and r²SCAN disagreed on which magnets are half-metals, as on Co₂MnSi and Co₂FeSi, and we have no test of one spin's gap against measurement."}, "notes": ["HSE06 exaggerates a metal's splitting of the spins, and can make a half-metal of one that really has no such gap, or no moments.", "The calculation keeps the crystal's symmetry, so it could miss a gap that needs orbitals or charges to order, or atoms to pair.", "The remaining notes are on the crystal's structure and ground state.", "Without a U, r²SCAN can turn an insulating oxide or halide with moments into a metal.", "r²SCAN can give a metal moments that are too large, or that the real one lacks, and can choose the wrong order."], "caution": "The crystal's structure or ground state is in some doubt; see the notes after the results.", "structure": {"cell": {"a": 13.118, "c": 9.694}, "sites": [["Ba", "3a", 0, 0, 0], ["Ba", "18f", 0.0413, 0.4678, 0.3038], ["In", "3b", 0, 0, 0.5], ["B", "18f", 0.0576, 0.1954, 0.2505], ["O", "18f", 0.0034, 0.2531, 0.1973], ["O", "18f", 0.0387, 0.1593, 0.3881], ["O", "18f", 0.043, 0.867, 0.1714]], "relaxed_in": "r²SCAN", "starting_structure": "a guess, made by putting other elements into another crystal's structure, and relaxing or resizing it with learned potentials"}, "values": {"band_gap_eV": 0.0, "gap_of_one_spin_eV": 5.88}, "ground_state": {"method": "r²SCAN", "program": "dft", "energy_above_hull_meV_per_atom": 8, "band_gap_eV": 0.0, "magnetic_order": "ferromagnetic", "kind_of_order_is_decided_in_this_method": false}, "notes_on_the_results": {"notes": ["It is a half-metal in HSE06: the majority spin has a gap of 5.88 eV, with the Fermi level about 0.5 eV above the gap's lower edge.", "In r²SCAN it is a half-metal too.", "The remaining notes are on the crystal's structure and ground state.", "The magnetic order is undecided, since no order with opposed spins was tried.", "The ground state's Fermi level lies less than 0.1 eV below a gap of about 4.5 eV, with 1 hole between them for every 32 atoms. A functional without exact exchange, or a high symmetry, can spread out a carrier that the real crystal traps."]}, "run_times": {"this_property": ["HSE06 single point with band energies (32 atoms, 28 k-points, bands at 6 k-points, spin-polarised): 11 min on 16 vCPUs (AMD EPYC)."]}}